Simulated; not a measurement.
{"formula": "LuSc3(BO3)4", "space_group": "P-1", "property": "Bader charges", "method": {"name": "r²SCAN, with Bader's analysis of the density", "program": "our DFT code", "known_error": "In our tests on over 100 crystals, our DFT code's and VASP's mean charges of an element differed by 0.01 e in the median, and by about 0.3 e at most, in perchlorates, where our DFT code's match a calculation with all the electrons."}, "notes": ["A Bader charge is not an oxidation state: in a salt it's usually smaller, and in an alloy it also counts how the atoms share the space.", "Our own script averages the atoms' charges, and gives any maximum of the density on a bond between two like atoms of a non-metal or metalloid to those atoms.", "The remaining notes are on the crystal's structure and ground state.", "The gap in r²SCAN is typically 20 to 30% too narrow, by our tests."], "caution": "The crystal's structure or ground state is in some doubt; see the notes after the results.", "structure": {"cell": {"a": 4.799, "b": 5.865, "c": 7.589, "alpha": 104.85, "beta": 90.05, "gamma": 90.03}, "sites": [["Lu", "1a", 0, 0, 0], ["Sc", "1b", 0, 0, 0.5], ["Sc", "1e", 0.5, 0.5, 0], ["Sc", "1h", 0.5, 0.5, 0.5], ["B", "2i", 0.0018, 0.4951, 0.7473], ["B", "2i", 0.4982, 0.9977, 0.2562], ["O", "2i", 0.1439, 0.3538, 0.6021], ["O", "2i", 0.1491, 0.6323, 0.8919], ["O", "2i", 0.2121, 0.9985, 0.2595], ["O", "2i", 0.286, 0.4974, 0.2506], ["O", "2i", 0.3525, 0.8541, 0.6058], ["O", "2i", 0.3669, 0.1487, 0.8896]], "relaxed_in": "r²SCAN", "starting_structure": "a guess, made by putting other elements into another crystal's structure, and relaxing or resizing it with learned potentials"}, "values": {"mean_charges_e": {"Lu": 2.29, "Sc": 2.19, "B": 2.42, "O": -1.55}, "mean_basin_volumes_Å3": {"Lu": 11.6, "Sc": 8.5, "B": 1.5, "O": 13.6}}, "ground_state": {"method": "r²SCAN", "program": "our DFT code", "energy_above_hull_meV_per_atom": 6, "magnetic_order": "none"}, "notes_on_the_results": {"notes": ["The remaining notes are on the crystal's structure and ground state.", "Learned potentials relaxed some other structures of this formula and put them higher, and DFT didn't calculate them, so one may still be lower."]}, "run_times": {"this_property": ["Our DFT code, r²SCAN single point with Bader charges (20 atoms, 200 k-points): 23 s on 16 vCPUs (Intel Xeon)."]}}